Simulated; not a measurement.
{"formula": "SrY3V4O16", "space_group": "P-4m2", "property": "magnetic ground state among collinear orders", "method": {"name": "r²SCAN", "program": "dft", "known_error": "On oxides and halides that come out as metals without a U in our tests, it told rightly whether a magnet has a net moment or is an antiferromagnet in 25 of 44, and gave moments to 32 of 38 that have no magnetic order. Its competing phases and elements may have used any of our builds. Put on one zero, their energies agreed within 0.13 meV per atom in nine of ten, but about one magnetic run in fifty ended in another state."}, "notes": ["The moments are spins alone, and a site's is that within a sphere whose radius is about 0.4 of its atom's shortest bond.", "A label such as V2 counts that element's sites, in the structure's order.", "Without a U, r²SCAN can turn an insulating oxide or halide with moments into a metal.", "r²SCAN can give a metal moments that are too large, or that the real one lacks, and can choose the wrong order."], "caution": "Some of these results are doubtful; see the notes after them.", "structure": {"cell": {"a": 7.226, "c": 6.35}, "sites": [["Sr", "1a", 0, 0, 0], ["Y", "1c", 0.5, 0.5, 0.5], ["Y", "2g", 0, 0.5, 0.2437], ["V", "1b", 0.5, 0.5, 0], ["V", "1d", 0, 0, 0.5], ["V", "2g", 0, 0.5, 0.7422], ["O", "4j", 0.1908, 0, 0.6586], ["O", "4j", 0.3252, 0, 0.0819], ["O", "4k", 0.1851, 0.5, 0.5703], ["O", "4k", 0.3174, 0.5, 0.1717]], "relaxed_in": "r²SCAN", "starting_structure": "a guess, made by putting other elements into another crystal's structure, and relaxing or resizing it with learned potentials"}, "values": {"magnetic_order": "ferromagnetic", "kind_of_order_is_decided_in_this_method": false, "net_moment_μB_per_formula_unit": 1.0, "magnetisation_T": 0.035, "site_moments_μB": {"V2": -0.05, "V3": -0.03, "O1": 0.1, "O2": 0.06, "O3": 0.06}, "spin_polarisation_at_fermi_level_percent": -96, "whole_band_gap_of_the_insulating_spin_eV": 3.61, "list_of_orders": [{"order": "parallel spins", "energy_meV_per_magnetic_atom": 0}, {"order": "no moments", "energy_meV_per_magnetic_atom": 2.9}]}, "ground_state": {"method": "r²SCAN", "program": "dft", "energy_above_hull_meV_per_atom": 81}, "notes_on_the_results": {"notes": ["By their coarse meshes of k-points, the list's energies can be several meV off.", "The polarisation is averaged over about 0.1 eV, and is negative since it favours the minority spin.", "The magnetic order is undecided, since the lowest states are too close to rank with confidence. One of them has no moments, and the values are for another.", "No state is clearly lower than this one, of those found from eight collinear starts. The list's distances and energies, per magnetic atom, are from rougher runs with fewer k-points, on the structure relaxed from parallel spins. With the two compared states relaxed and with the full k-points, the best other state lies 2.9 meV per magnetic atom higher. One rougher run, whose opposed spins are slight within the atomic spheres, ended 1.3 meV per magnetic atom above parallel spins, and isn't counted among the other states. The atoms that count as magnetic here are 3/4 of the O.", "The ground state's Fermi level lies about 0.2 eV below a gap of about 3.3 eV, with 1 hole between them for every 24 atoms. A functional without exact exchange, or a high symmetry, can spread out a carrier that the real crystal traps. It is a half-metal, with its gap in the majority spin."]}}